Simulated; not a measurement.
{"formula": "Cs2PoO3", "space_group": "P-3", "property": "orbital make-up of the electronic states", "method": {"name": "r²SCAN+rVV10, with Löwdin's projections of the states", "program": "our DFT code", "known_error": "In our tests on 61 crystals, our DFT code and VASP agreed within 0.05 eV on a centre and 1 point on a share nine times in ten, but another choice of orbitals often changes a share by 10 to 60% of itself, and typically moves a centre by 0.1 eV, or by 0.3 for an early metal's d and 0.7 for a metal's p."}, "notes": ["Our DFT code projects the states on free atoms' orbitals, made orthogonal by Löwdin's method, and our own script averages over energy, so counts and shares are approximate.", "A shell's centre is the mean energy of the middle 80% of its filled states, over all its element's atoms, and its marks are the means around their 10% and 90% points. Its count includes its share of the bonds, so a formally empty shell has one too.", "What a shell has below the lowest energy that is counted, as in the 2s bands of N, O and F, is left out, so its count can be short.", "Energies are from the valence-band top, and states are counted down to −12 eV, or −17 for Cs 5p. A shell may have gaps between its marks, so its centre is a mean and needn't be a level. Weight in a distant band can pull a mark far out, and the centre too.", "The shares of the highest filled and the lowest empty state are means over any states that are degenerate with them. Those within 0.3 eV can differ, since a flatter band nearby can outweigh that state.", "The rest of the states lies in shells that aren't named, such as most elements' outer s, or in no orbital, as between the atoms. Most metals' empty p shells aren't projected on, so their neighbours' counts and shares take in part of that weight.", "The empty d shell of Cs isn't projected on, so the other atoms' shares take in part of that weight.", "These states are calculated without spin–orbit coupling, which would split Cs 5p and Po 6p.", "The remaining notes are on the crystal's structure and ground state.", "Nearly all the compounds of Po from which the hull is built are copies of like elements' compounds, so a missing competing phase is likelier than usual."], "caution": "The crystal's structure or ground state is in some doubt; see the notes after the results.", "structure": {"cell": {"a": 6.814, "c": 7.714}, "sites": [["Cs", "1a", 0, 0, 0], ["Cs", "1b", 0, 0, 0.5], ["Cs", "2d", "1/3", "2/3", 0.1148], ["Po", "2d", "1/3", "2/3", 0.6329], ["O", "6g", 0.1087, 0.3897, 0.7541]], "relaxed_in": "r²SCAN+rVV10", "starting_structure": "a guess, made by putting other elements into another crystal's structure, with its cell estimated from like compounds, by learned potentials and a fit to DFT's volumes"}, "values": {"filled_shells": {"Cs 5p": {"electrons_per_atom": 5.9, "centre_eV": -6.69, "lower_mark_eV": -7.2, "upper_mark_eV": -5.9}, "Po 6p": {"electrons_per_atom": 2.1, "centre_eV": -3.0, "lower_mark_eV": -5.2, "upper_mark_eV": -2.1}, "O 2p": {"electrons_per_atom": 5.1, "centre_eV": -1.17, "lower_mark_eV": -3.6, "upper_mark_eV": -0.2}}, "shares_within_0.3_eV_of_the_valence_band_top_percent": {"O 2p": 87, "Po 6p": 3, "the rest": 10}, "shares_within_0.3_eV_of_the_conduction_band_bottom_percent": {"Po 6p": 42, "O 2p": 28, "the rest": 30}, "shares_of_the_highest_filled_state_percent": {"O 2p": 86, "Po 6p": 4, "the rest": 10}, "shares_of_the_lowest_empty_state_percent": {"Po 6p": 39, "O 2p": 27, "the rest": 34}}, "ground_state": {"method": "r²SCAN+rVV10", "program": "our DFT code", "energy_above_hull_meV_per_atom": 0, "magnetic_order": "none"}, "notes_on_the_results": {"notes": ["The highest energy at which Cs 5p holds most of the states is −5.90 eV, and the next band begins 2.55 eV above that.", "The remaining notes are on the crystal's structure and ground state.", "Spin–orbit coupling narrows the gap in r²SCAN+rVV10 little, if at all. In our tests on such compounds of Pb, Bi or Po, that gap was typically 20 to 30% narrower than HSE06's, which may itself be too wide."]}, "run_times": {"this_property": ["Our DFT code, r²SCAN+rVV10 single point with density of states (12 atoms, 100 k-points, 800-point k-mesh for the density of states): 33 s on 16 vCPUs (Intel Xeon)."]}}